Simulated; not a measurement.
{"material": "F-43m ZnS(110) on P6₃mc AlN(11-20)", "family": "junctions of semiconductors and insulators", "design": {"substrate": "AlN", "film": "ZnS", "fit": 1}, "method": "One abrupt interface between two stoichiometric slabs in vacuum, at 0 K, with the film strained to the substrate. Indices are on the axes of each space group's standard setting. Each crystal was relaxed beforehand in r²SCAN+rVV10 in VASP. The learned potential PET-MAD ranked its faces and endings, and with D3 chose the arrangement, and but for magnetic metals and some other magnets set the film's thinning and inner displacements and each slab's far face, which DFT holds as they are. r²SCAN+rVV10 in our DFT code (PAW, 480 eV, dipole correction) relaxed up to 6 Å on each side of the interface, and the same atoms of each slab alone, for up to three pairs of endings. The values are those of the pair with the highest work of separation less the cost of its two cuts, which is the potential's less what the bare slabs gain in DFT. Band edges are those of the unstrained bulk crystals in HSE06, plus any spin–orbit shift from r²SCAN in VASP, lined up by the atoms' potentials in each slab's middle, and followed to the interface along any field there.", "check_against_measurements": {"summary": "The valence offsets were compared with published measurements on 103 pairs, whatever face was measured, and the conduction offsets on 40, many of them derived from measured gaps. They were 0.91 and 0.93 eV off (root mean square). Half of the valence offsets were within 0.38 eV, but 19 missed by over 1 eV, and the worst by 3.9 eV. Sorted afterwards, those with a face that is said to be made neutral by a partly filled plane, or with a warning of a field, did no better than predicting no change, and those with a gap of over 6 eV were about 1.2 eV off. The work and the dipole are unchecked. About a fifth of the library was added after this comparison: most of its magnets, ordered alloys and semimetals, every crystal of over 24 atoms, and those with Pr, Nd or a noble gas.", "properties": {"valence offset": {"bar": "missed, with a mean error in a change of 0.92 eV, against a bar of 0.35 and 1.76 for predicting no change", "least_change_taken_as_resolved": "0.95 eV"}, "conduction offset": {"bar": "missed, with a mean error in a change of 0.70 eV, against a bar of 0.35 and 1.42 for predicting no change", "least_change_taken_as_resolved": "0.95 eV"}}}, "known_limit": "Our DFT code often warns that a k-mesh, which is shifted off Γ, lacks the crystal's symmetry. For 107 bulk crystals with that warning, the HSE06 gaps were within 0.1 eV of VASP's. Its effect on the slabs is untested.", "warnings": ["Nothing tests how far the two crystals would react in time, or whether this interface could be grown. Other faces, endings or oxygen contents can give very different values."], "caution": "Some of these results are doubtful; see the notes after them.", "substrate": {"formula": "AlN", "space_group": "P6_3mc", "lattice_lengths_A": [3.102, 3.102, 4.972], "face": "(11-20)", "cells_in_the_ending": 1, "outer_planes_before_relaxing": "Al₂N₂, Al₂N₂ at 1.6 Å", "on_the_relaxed_bare_face": "each element's outermost atom lies at a depth of 0.0 Å for N and 0.2 Å for Al", "hse06_gap_eV": 5.64, "r2scan_rvv10_gap_without_spin_orbit_coupling_eV": 4.88, "spin_orbit_coupling_included": false, "bare_ionisation_energy_eV": 6.85, "bare_electron_affinity_eV": 1.2}, "film": {"formula": "ZnS", "space_group": "F-43m", "lattice_lengths_A": [5.37, 5.37, 5.37], "face": "(110)", "cells_in_the_ending": 1, "outer_planes_before_relaxing": "ZnS, ZnS at 1.9 Å", "on_the_relaxed_bare_face": "each element's outermost atom lies at a depth of 0.0 Å for S and 0.6 Å for Zn", "note": "The lattice lengths are the unstrained crystal's, and the bare levels the strained film's.", "hse06_gap_eV": 3.4, "r2scan_rvv10_gap_without_spin_orbit_coupling_eV": 2.7, "spin_orbit_coupling_included": true, "bare_ionisation_energy_eV": 6.79, "bare_electron_affinity_eV": 3.39}, "fit": "4 cells of ZnS(110) on 3 of AlN(11-20), with [001] along [1-100], in 80.1 Å² and 224 atoms; the film is strained by +0.0% and −1.8% in the plane and +0.6% along its normal", "values": {"valence_offset_eV": 0.69, "conduction_offset_eV": -1.55, "work_of_separation_J_per_m2": 1.03, "shortest_distance_across_A": 1.95, "interface_dipole_eV": 0.64, "alignment": "straddling (type I), with the lower conduction edge in ZnS and the higher valence edge in ZnS"}, "standard_errors": {}, "definitions": {"valence_offset_eV": "The film's valence edge less the substrate's.", "conduction_offset_eV": "The film's conduction edge less the substrate's.", "work_of_separation_J_per_m2": "The energy to part the interface into two relaxed slabs, with the film still strained.", "shortest_distance_across_A": "The shortest distance between an atom of the substrate and one of the film.", "interface_dipole_eV": "How far joining raises the film's levels against the substrate's, from where a common vacuum level puts them."}, "search": ["the learned potential PET-MAD, with D3's dispersion, relaxed 32 placings, and has a work of separation of 1.11 J/m² for this one", "AlN ends, before relaxing and in one cell of its face, in Al₂N₂, Al₂N₂ at 1.6 Å", "ZnS ends, before relaxing and in one cell of its face, in ZnS, ZnS at 1.9 Å"], "other_endings": [], "bonding": "shortest distance across 1.95 Å (Zn–N, the film's atom first); contacts within 1.17 times their covalent radii and 0.7 Å of both atoms' shortest: Zn–N 5.0 per nm² at 1.95–2.06 Å, S–Al 5.0 per nm² at 2.38–2.47 Å, Zn–Al 1.2 per nm² at 2.63 Å", "structure": {"cell_A": [[0.0, 5.372, 0.0], [-14.915, 0.0, 0.0], [0.0, 0.0, 50.4]], "symbols": "Al Al N N Al Al N N Al Al N N Al Al N N Al Al N N Al Al N N Al Al N N Al Al N N Al Al N N Al Al N N Al Al N N Al Al N N Al Al N N Al Al N N Al Al N N Al Al N N Al Al N N Al Al N N Al Al N N Al Al N N Al Al N N Al Al N N Al Al N N Al Al N N Al Al N N Al Al N N Al Al N N Al Al N N Al Al N N Al Al N N Al Al N N Al Al N N Al Al N N Al Al N N Al Al N N Al Al N N Zn S Zn S Zn S Zn S Zn S Zn S Zn S Zn S Zn S Zn S Zn S Zn S Zn S Zn S Zn S Zn S Zn S Zn S Zn S Zn S Zn S Zn S Zn S Zn S Zn S Zn S Zn S Zn S Zn S Zn S Zn S Zn S Zn S Zn S Zn S Zn S Zn S Zn S Zn S Zn S", "substrate_atoms": 144, "positions_from_the_learned_potential_A": [[-5.07, 0.73, 7.3], [-7.56, 4.64, 7.29], [-6.84, 0.9, 7.12], [-9.32, 4.48, 7.13], [-4.97, 3.57, 8.61], [-7.46, 1.8, 8.61], [-6.87, 3.58, 8.64], [-9.35, 1.79, 8.65], [-4.98, 0.89, 10.22], [-7.47, 4.48, 10.22], [-6.88, 0.91, 10.2], [-9.37, 4.47, 10.2], [-4.98, 3.58, 11.75], [-7.47, 1.79, 11.76], [-6.88, 3.58, 11.75], [-9.36, 1.79, 11.75], [-4.98, 0.9, 13.3], [-7.47, 4.48, 13.3], [-6.88, 0.9, 13.3], [-9.36, 4.48, 13.3], [-4.98, 3.58, 14.85], [-7.47, 1.79, 14.85], [-6.88, 3.58, 14.85], [-9.36, 1.79, 14.85], [-4.98, 0.9, 16.4], [-7.47, 4.48, 16.4], [-6.88, 0.9, 16.4], [-9.36, 4.48, 16.4], [-4.98, 3.58, 17.95], [-7.47, 1.79, 17.95], [-6.88, 3.58, 17.95], [-9.36, 1.79, 17.95], [-4.98, 0.9, 19.49], [-7.46, 4.48, 19.51], [-6.87, 0.9, 19.51], [-9.35, 4.48, 19.5], [-4.97, 3.58, 21.04], [-7.48, 1.78, 21.06], [-6.87, 3.58, 21.09], [-9.36, 1.81, 21.03], [-4.98, 0.9, 22.59], [-7.51, 4.47, 22.64], [-6.86, 0.86, 22.63], [-9.38, 4.55, 22.59], [-5.13, 3.47, 23.94], [-7.58, 1.78, 24.11], [-6.92, 3.52, 24.22], [-9.35, 1.94, 24.05], [-0.1, 0.73, 7.3], [-2.59, 4.64, 7.29], [-1.86, 0.9, 7.12], [-4.35, 4.48, 7.13], [-14.91, 3.57, 8.61], [-2.48, 1.8, 8.61], [-1.89, 3.58, 8.64], [-4.38, 1.79, 8.65], [-0.01, 0.89, 10.22], [-2.49, 4.48, 10.22], [-1.91, 0.91, 10.2], [-4.39, 4.47, 10.2], [-0.01, 3.58, 11.75], [-2.49, 1.79, 11.76], [-1.9, 3.58, 11.75], [-4.39, 1.79, 11.75], [-0.01, 0.9, 13.3], [-2.49, 4.48, 13.3], [-1.91, 0.9, 13.3], [-4.39, 4.48, 13.3], [-0.01, 3.58, 14.85], [-2.49, 1.79, 14.85], [-1.91, 3.58, 14.85], [-4.39, 1.79, 14.85], [-0.01, 0.9, 16.4], [-2.49, 4.48, 16.4], [-1.91, 0.9, 16.4], [-4.39, 4.48, 16.4], [-0.01, 3.58, 17.95], [-2.49, 1.79, 17.95], [-1.91, 3.58, 17.95], [-4.39, 1.79, 17.95], [-0.02, 0.9, 19.49], [-2.49, 4.47, 19.52], [-1.91, 0.89, 19.51], [-4.39, 4.48, 19.51], [-0.02, 3.59, 21.03], [-2.49, 1.78, 21.06], [-1.92, 3.58, 21.09], [-4.39, 1.79, 21.05], [-0.01, 0.94, 22.6], [-2.46, 4.46, 22.69], [-1.91, 0.87, 22.62], [-4.38, 4.5, 22.65], [-14.84, 3.6, 24.04], [-2.45, 1.82, 24.11], [-1.79, 3.52, 24.2], [-4.33, 1.89, 24.05], [-10.05, 0.73, 7.3], [-12.53, 4.64, 7.29], [-11.81, 0.9, 7.12], [-14.29, 4.48, 7.13], [-9.94, 3.57, 8.61], [-12.43, 1.8, 8.61], [-11.84, 3.58, 8.64], [-14.32, 1.79, 8.65], [-9.95, 0.89, 10.22], [-12.44, 4.48, 10.22], [-11.85, 0.91, 10.2], [-14.34, 4.47, 10.2], [-9.95, 3.58, 11.75], [-12.44, 1.79, 11.76], [-11.85, 3.58, 11.75], [-14.33, 1.79, 11.75], [-9.95, 0.9, 13.3], [-12.44, 4.48, 13.3], [-11.85, 0.9, 13.3], [-14.34, 4.48, 13.3], [-9.95, 3.58, 14.85], [-12.44, 1.79, 14.85], [-11.85, 3.58, 14.85], [-14.34, 1.79, 14.85], [-9.95, 0.9, 16.4], [-12.44, 4.48, 16.4], [-11.85, 0.9, 16.4], [-14.34, 4.48, 16.4], [-9.95, 3.58, 17.95], [-12.44, 1.79, 17.95], [-11.85, 3.58, 17.95], [-14.34, 1.79, 17.95], [-9.95, 0.9, 19.5], [-12.44, 4.48, 19.49], [-11.84, 0.89, 19.49], [-14.34, 4.48, 19.49], [-9.95, 3.59, 21.04], [-12.45, 1.79, 21.0], [-11.85, 3.58, 21.03], [-14.34, 1.81, 21.02], [-9.95, 0.96, 22.63], [-12.45, 4.48, 22.57], [-11.84, 0.86, 22.56], [-14.33, 4.54, 22.54], [-10.05, 3.59, 24.04], [-12.56, 1.86, 23.89], [-11.88, 3.51, 24.06], [-14.32, 1.89, 24.03], [-10.26, 1.72, 42.69], [-12.13, 2.8, 43.28], [-8.4, 4.02, 41.32], [-10.26, 0.02, 41.21], [-10.26, 1.35, 39.29], [-8.4, 2.73, 39.35], [-12.13, 4.03, 37.42], [-10.26, 0.02, 37.42], [-10.26, 1.34, 35.51], [-12.13, 2.71, 35.51], [-8.4, 4.03, 33.6], [-10.26, 0.02, 33.6], [-10.26, 1.34, 31.69], [-8.4, 2.71, 31.69], [-8.46, 4.08, 29.81], [-10.31, 0.02, 29.75], [-10.15, 1.23, 27.73], [-8.41, 2.79, 27.91], [-7.87, 3.99, 25.98], [-10.07, 5.02, 25.99], [-13.99, 1.72, 42.69], [-0.94, 2.8, 43.28], [-12.12, 4.02, 41.32], [-13.99, 0.02, 41.21], [-13.99, 1.35, 39.29], [-12.12, 2.73, 39.35], [-0.94, 4.03, 37.42], [-13.99, 0.02, 37.42], [-13.99, 1.34, 35.51], [-0.94, 2.71, 35.51], [-12.13, 4.03, 33.6], [-13.99, 0.02, 33.6], [-13.99, 1.34, 31.69], [-12.13, 2.71, 31.69], [-12.12, 3.91, 29.67], [-13.93, 0.02, 29.75], [-14.08, 1.18, 27.7], [-12.13, 2.45, 27.77], [-12.11, 3.95, 26.01], [-14.15, 4.94, 25.98], [-2.81, 1.72, 42.69], [-4.67, 2.8, 43.28], [-0.94, 4.02, 41.32], [-2.8, 0.02, 41.21], [-2.8, 1.35, 39.29], [-0.94, 2.73, 39.35], [-4.67, 4.03, 37.42], [-2.8, 0.02, 37.42], [-2.8, 1.34, 35.51], [-4.67, 2.71, 35.51], [-0.94, 4.03, 33.6], [-2.8, 0.02, 33.6], [-2.8, 1.34, 31.69], [-0.94, 2.71, 31.69], [-0.87, 4.08, 29.83], [-2.8, 0.0, 29.83], [-2.86, 1.57, 28.19], [-0.92, 2.73, 27.98], [-1.47, 3.95, 26.14], [-2.55, 0.55, 26.11], [-6.54, 1.72, 42.69], [-8.4, 2.8, 43.28], [-4.67, 4.02, 41.32], [-6.53, 0.02, 41.21], [-6.53, 1.35, 39.29], [-4.67, 2.73, 39.35], [-8.4, 4.03, 37.42], [-6.53, 0.02, 37.42], [-6.53, 1.34, 35.51], [-8.4, 2.71, 35.51], [-4.67, 4.03, 33.6], [-6.53, 0.02, 33.6], [-6.53, 1.34, 31.69], [-4.67, 2.71, 31.69], [-4.68, 4.04, 29.78], [-6.54, 0.02, 29.82], [-6.51, 1.59, 28.17], [-4.67, 2.91, 27.76], [-4.69, 0.98, 25.73], [-6.81, 0.63, 26.05]], "relaxed_positions_A": [[-5.07, 0.73, 7.3], [-7.56, 4.64, 7.29], [-6.84, 0.9, 7.12], [-9.32, 4.48, 7.13], [-4.97, 3.57, 8.61], [-7.46, 1.8, 8.61], [-6.87, 3.58, 8.64], [-9.35, 1.79, 8.65], [-4.98, 0.89, 10.22], [-7.47, 4.48, 10.22], [-6.88, 0.91, 10.2], [-9.37, 4.47, 10.2], [-4.98, 3.58, 11.75], [-7.47, 1.79, 11.76], [-6.88, 3.58, 11.75], [-9.36, 1.79, 11.75], [-4.98, 0.9, 13.3], [-7.47, 4.48, 13.3], [-6.88, 0.9, 13.3], [-9.36, 4.48, 13.3], [-4.98, 3.58, 14.85], [-7.47, 1.79, 14.85], [-6.88, 3.58, 14.85], [-9.36, 1.79, 14.85], [-4.98, 0.9, 16.4], [-7.47, 4.48, 16.4], [-6.88, 0.9, 16.4], [-9.36, 4.48, 16.4], [-4.98, 3.58, 17.95], [-7.47, 1.79, 17.95], [-6.88, 3.58, 17.95], [-9.36, 1.79, 17.95], [-4.98, 0.9, 19.5], [-7.46, 4.47, 19.52], [-6.87, 0.9, 19.51], [-9.36, 4.48, 19.5], [-4.97, 3.58, 21.05], [-7.48, 1.78, 21.07], [-6.87, 3.58, 21.1], [-9.36, 1.81, 21.03], [-4.98, 0.9, 22.6], [-7.51, 4.47, 22.66], [-6.86, 0.87, 22.63], [-9.38, 4.55, 22.59], [-5.12, 3.48, 23.98], [-7.57, 1.78, 24.12], [-6.91, 3.53, 24.23], [-9.34, 1.95, 24.04], [-0.1, 0.73, 7.3], [-2.59, 4.64, 7.29], [-1.86, 0.9, 7.12], [-4.35, 4.48, 7.13], [-14.91, 3.57, 8.61], [-2.48, 1.8, 8.61], [-1.89, 3.58, 8.64], [-4.38, 1.79, 8.65], [-0.01, 0.89, 10.22], [-2.49, 4.48, 10.22], [-1.91, 0.91, 10.2], [-4.39, 4.47, 10.2], [-0.01, 3.58, 11.75], [-2.49, 1.79, 11.76], [-1.9, 3.58, 11.75], [-4.39, 1.79, 11.75], [-0.01, 0.9, 13.3], [-2.49, 4.48, 13.3], [-1.91, 0.9, 13.3], [-4.39, 4.48, 13.3], [-0.01, 3.58, 14.85], [-2.49, 1.79, 14.85], [-1.91, 3.58, 14.85], [-4.39, 1.79, 14.85], [-0.01, 0.9, 16.4], [-2.49, 4.48, 16.4], [-1.91, 0.9, 16.4], [-4.39, 4.48, 16.4], [-0.01, 3.58, 17.95], [-2.49, 1.79, 17.95], [-1.91, 3.58, 17.95], [-4.39, 1.79, 17.95], [-0.02, 0.9, 19.5], [-2.49, 4.47, 19.52], [-1.91, 0.89, 19.51], [-4.39, 4.48, 19.51], [-0.01, 3.59, 21.04], [-2.49, 1.78, 21.07], [-1.92, 3.58, 21.09], [-4.39, 1.79, 21.05], [-0.01, 0.94, 22.61], [-2.45, 4.46, 22.71], [-1.9, 0.87, 22.62], [-4.38, 4.5, 22.65], [-14.84, 3.6, 24.05], [-2.44, 1.82, 24.13], [-1.78, 3.53, 24.21], [-4.32, 1.89, 24.05], [-10.05, 0.73, 7.3], [-12.53, 4.64, 7.29], [-11.81, 0.9, 7.12], [-14.29, 4.48, 7.13], [-9.94, 3.57, 8.61], [-12.43, 1.8, 8.61], [-11.84, 3.58, 8.64], [-14.32, 1.79, 8.65], [-9.95, 0.89, 10.22], [-12.44, 4.48, 10.22], [-11.85, 0.91, 10.2], [-14.34, 4.47, 10.2], [-9.95, 3.58, 11.75], [-12.44, 1.79, 11.76], [-11.85, 3.58, 11.75], [-14.33, 1.79, 11.75], [-9.95, 0.9, 13.3], [-12.44, 4.48, 13.3], [-11.85, 0.9, 13.3], [-14.34, 4.48, 13.3], [-9.95, 3.58, 14.85], [-12.44, 1.79, 14.85], [-11.85, 3.58, 14.85], [-14.34, 1.79, 14.85], [-9.95, 0.9, 16.4], [-12.44, 4.48, 16.4], [-11.85, 0.9, 16.4], [-14.34, 4.48, 16.4], [-9.95, 3.58, 17.95], [-12.44, 1.79, 17.95], [-11.85, 3.58, 17.95], [-14.34, 1.79, 17.95], [-9.95, 0.9, 19.5], [-12.44, 4.48, 19.5], [-11.85, 0.89, 19.49], [-14.34, 4.48, 19.49], [-9.95, 3.6, 21.05], [-12.45, 1.79, 21.02], [-11.85, 3.58, 21.04], [-14.35, 1.81, 21.02], [-9.95, 0.96, 22.64], [-12.45, 4.48, 22.58], [-11.84, 0.87, 22.56], [-14.33, 4.54, 22.55], [-10.04, 3.59, 24.05], [-12.55, 1.85, 23.91], [-11.87, 3.51, 24.07], [-14.31, 1.89, 24.04], [-10.26, 1.72, 42.73], [-12.13, 2.81, 43.31], [-8.4, 4.02, 41.35], [-10.26, 0.02, 41.24], [-10.26, 1.36, 39.33], [-8.4, 2.73, 39.38], [-12.12, 4.03, 37.45], [-10.26, 0.02, 37.45], [-10.26, 1.34, 35.54], [-12.12, 2.71, 35.54], [-8.4, 4.03, 33.63], [-10.26, 0.02, 33.63], [-10.26, 1.34, 31.72], [-8.4, 2.71, 31.72], [-8.46, 4.08, 29.85], [-10.31, 0.02, 29.78], [-10.14, 1.23, 27.77], [-8.41, 2.8, 27.94], [-7.87, 3.98, 26.0], [-10.07, 5.03, 26.01], [-13.99, 1.72, 42.73], [-0.94, 2.81, 43.31], [-12.12, 4.02, 41.35], [-13.99, 0.02, 41.24], [-13.99, 1.36, 39.33], [-12.12, 2.73, 39.38], [-0.94, 4.03, 37.45], [-13.99, 0.02, 37.45], [-13.99, 1.34, 35.54], [-0.94, 2.71, 35.54], [-12.12, 4.03, 33.63], [-13.99, 0.02, 33.63], [-13.99, 1.34, 31.72], [-12.12, 2.71, 31.72], [-12.12, 3.91, 29.7], [-13.93, 0.02, 29.78], [-14.08, 1.18, 27.73], [-12.12, 2.46, 27.8], [-12.11, 3.94, 26.03], [-14.15, 4.94, 26.01], [-2.81, 1.72, 42.73], [-4.67, 2.81, 43.31], [-0.94, 4.02, 41.35], [-2.8, 0.02, 41.24], [-2.8, 1.36, 39.33], [-0.94, 2.73, 39.38], [-4.67, 4.03, 37.45], [-2.8, 0.02, 37.45], [-2.8, 1.34, 35.54], [-4.67, 2.71, 35.54], [-0.94, 4.03, 33.63], [-2.8, 0.02, 33.63], [-2.8, 1.34, 31.72], [-0.94, 2.71, 31.72], [-0.87, 4.08, 29.86], [-2.8, -0.0, 29.86], [-2.87, 1.56, 28.21], [-0.93, 2.71, 28.01], [-1.46, 3.93, 26.17], [-2.56, 0.53, 26.12], [-6.54, 1.72, 42.73], [-8.4, 2.81, 43.31], [-4.67, 4.02, 41.35], [-6.53, 0.02, 41.24], [-6.53, 1.36, 39.33], [-4.67, 2.73, 39.38], [-8.4, 4.03, 37.45], [-6.53, 0.02, 37.45], [-6.53, 1.34, 35.54], [-8.4, 2.71, 35.54], [-4.67, 4.03, 33.63], [-6.53, 0.02, 33.63], [-6.53, 1.34, 31.72], [-4.67, 2.71, 31.72], [-4.68, 4.03, 29.81], [-6.54, 0.02, 29.84], [-6.51, 1.59, 28.19], [-4.67, 2.91, 27.79], [-4.69, 0.99, 25.74], [-6.81, 0.63, 26.06]], "largest_force_eV_per_A": 0.07}, "notes_on_the_results": {"warnings": ["The joined cell has rearranged, moving an atom of Zn in ZnS by 2.3 Å, and another search could end elsewhere."]}, "run_times": ["structure search with the learned potential PET-MAD and D3 (224 atoms): 520 s on 16 vCPUs (AMD EPYC).", "r²SCAN+rVV10 potentials and edges of a bulk crystal in our DFT code, 2 runs (2 to 4 atoms): 4 s each on 16 vCPUs (AMD EPYC).", "HSE06 band edges of a bulk crystal in our DFT code, 2 runs (2 to 4 atoms): 8 to 9 s each on 16 vCPUs (Intel Xeon).", "r²SCAN+rVV10 relaxation of a slab in our DFT code, 3 runs (80 to 224 atoms): 36 to 421 s each on 16 vCPUs (AMD EPYC).", "r²SCAN+rVV10 single point of a slab in our DFT code, 3 runs (80 to 224 atoms): 38 to 351 s each on 16 vCPUs (AMD EPYC, Intel Xeon)."]}